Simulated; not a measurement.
{"property": "binding of a point defect to a dislocation", "host": "Ru", "host_structure": "hcp", "dislocation": "basal ⟨a⟩ edge dislocation", "burgers_vector": "1/3⟨11-20⟩, 2.69 Å long", "line": "⟨1-100⟩", "glide_plane": "(0001)", "defect": "P in place of Ru", "series": ["Substitutes for Ru, and its vacancy, at the basal ⟨a⟩ edge dislocation in Ru, by defect", "P in place of Ru at the dislocations of Ru, by dislocation", "Substitutional P at the basal ⟨a⟩ edge dislocation in hcp elements, by host"], "definition": "The defect's energy in the perfect crystal less that at its best place found at the core, each over the same cell without it, so that a positive value means attraction. The defect is defined by the atoms added and removed, and may take any shape.", "cell": "A periodic cell of 744 atoms, 9.3 Å long along the line, has two straight dislocations of opposite sign. Each lies 23 Å from the nearest other, and the cell was strained to cancel its mean normal stresses across the line, which leaves shear stresses of up to 1.7 GPa. Like dislocations repeat every 42 Å on a glide plane, which makes a split or spread core narrower than a lone one. One dislocation takes the defect.", "method": "Plane-wave PAW DFT in our DFT code, at 0 K, with no vibrations or spin–orbit coupling. Every run has a cutoff of 330 eV (the middle of its fade, and below the program's default for many elements), with our DFT code's larger frozen core for Ru, and Gaussian smearing of 0.25 eV. PBEsol relaxed the structures, at its own lattice. The values in r²SCAN and RPBE are single points on those, scaled to each one's own volume. Each supercell's energy follows our DFT code's search for lower electronic states, magnetic ones included. The reference is a perfect supercell of 256 atoms with the same length along the line. Forces are under 0.02 eV/Å, with the atoms over 11 Å across the line from the defect held, on a 1×1×2 k-mesh that is shifted by a quarter step. Half-shifted meshes of 2×2×6 and 3×3×7 in the two cells, run from the same moments with no new search, change PBEsol's binding by -0.01 eV, which is added to each method's value. They also decide between places within 0.08 eV.", "search": "At the core the learned potential PET-MAD made 47 relaxations, from unlike sites and from random leaps. DFT relaxed 6 structures: the lowest of those and some sites picked for their strain or bonding. The perfect crystal was searched likewise, with 1 in DFT.", "known_errors": "This kind of calculation narrowly missed its check against measurements. r²SCAN gave 9 of 13 bindings within a factor of 1.5 (median error 18%), while H in Al, N in Fe, O in Ta and Ag in Al were 36 to 70% too weak. Differences between like cases had 13 of 16 signs right, but a median error of 53%, where 50% was allowed. That covers only the hosts Al, Fe, Ni, Cu, Ag, Ta and W. In a test with embedded-atom potentials, this cell bound a vacancy 35% more strongly in Mg and 9% more strongly in Zr than a cell over twice as wide. In 5 DFT repeats, a line at least half as long again changed the binding by 0.015 eV (3%) on average. In 11 random cases, a search twice as wide and from another seed changed none by over 0.03 eV (3%). On nine bindings in Al, Cu, Mo and W, eight of them in smaller cells, r²SCAN in VASP differed by 0.012 eV (2%) on average, and by at most 0.035 eV (9%). On 27 in Al, Nb and Ta it differed by 0.029 eV (4%) on average, and most for Fe, whose moments differed too: by 0.12 eV (14%) in Ta, and by 0.23 eV in Nb, where our DFT code found no binding. In 58 tests of r²SCAN, PBEsol and RPBE on small cells, these settings gave forces within 0.5% of those at 600 eV with the default cores.", "binding_energy_eV": {"PBEsol": 2.02, "r²SCAN": 2.28, "RPBE": 2.06}, "agreement": "All find attraction. They span 0.26 eV, or 12% of their mean size.", "by_place": {"about": "PBEsol's binding at each unlike place that it relaxed, on the relaxations' mesh, plus the finer meshes' change of the best place's binding. So the other rows can be 0.1 eV off.", "columns": ["x from the core's middle (Å)", "y", "the clean site's volume (% over the crystal's)", "nearest atoms", "binding (eV)"], "rows": [[-0.5, 1.9, 8.9, "6 Ru at 2.27–2.71 Å", 2.02], [-1.0, -0.5, -0.6, "10 Ru at 2.32–2.86 Å", 1.8], [-3.6, -0.4, -2.5, "11 Ru at 2.39–2.81 Å", 1.48], [3.7, 2.0, 12.0, "7 Ru at 2.30–2.79 Å", 1.21], [-2.4, -2.7, -5.0, "12 Ru at 2.48–3.02 Å", 0.44], [8.3, -10.9, -0.2, "12 Ru at 2.61–2.70 Å", 0.03, "between the dislocations"]]}, "structures_in_PBEsol": {"about": "Of the main states. Atoms are given in Å from the guest, with z along the line, and at the core y normal to (0001). The crystal's nearest neighbours are 2.66 Å apart. A Löwdin charge depends on its basis, and suits only a comparison of the two places.", "clean_core": {"atoms_unlike_the_crystal's_by_common_neighbour_analysis_in_4.66_ang_of_line": {"fcc": 4, "other": 10}}, "at_the_core": {"ang_from_the_core's_middle": 2.0, "side": "away from the extra half-plane (stretched)", "clean_site's_Voronoi_volume_percent_over_the_crystal's": 8.9, "nearest_atoms": "6 Ru at 2.27–2.71 Å", "ang_off_its_site": 0.6, "host_atoms_that_moved_over_0.3_bonds": 0, "Lowdin_charge_e": -0.03, "moment_added_to_the_cell_muB": 0.0, "atoms": ["P 0.00 0.00 0.00", "Ru 0.74 -1.78 -1.21", "Ru -0.78 1.95 -1.05", "Ru 0.79 1.79 1.31", "Ru -1.12 -0.17 2.13", "Ru -2.49 -0.08 -0.27", "Ru -0.47 -2.42 1.11", "Ru -1.12 -0.18 -2.61", "Ru 2.30 1.92 -1.02", "Ru -1.70 -2.38 -1.23", "Ru -2.22 2.01 1.29", "Ru 1.96 -2.38 1.11", "Ru 2.65 -0.16 2.12", "Ru 2.63 -0.15 -2.58", "Ru 0.76 1.87 -3.31", "Ru -2.99 -2.27 1.16"]}, "in_the_perfect_crystal": {"nearest_atoms": "12 Ru at 2.62–2.71 Å", "ang_off_its_site": 0.0, "host_atoms_that_moved_over_0.3_bonds": 0, "Lowdin_charge_e": -0.13, "moment_added_to_the_cell_muB": 0.0, "atoms": ["P 0.00 0.00 0.00", "Ru 0.00 2.12 1.54", "Ru 0.00 -2.12 1.54", "Ru -1.33 -2.12 -0.78", "Ru -1.33 2.12 -0.77", "Ru 1.34 -2.12 -0.77", "Ru 1.34 2.12 -0.77", "Ru -2.70 0.00 0.01", "Ru -1.36 0.00 2.33", "Ru -1.33 0.00 -2.35", "Ru 1.34 0.00 -2.35", "Ru 2.71 0.00 0.01", "Ru 1.37 0.00 2.33", "Ru -2.69 -2.13 1.55", "Ru -2.69 2.13 1.55", "Ru 2.70 -2.13 1.55", "Ru 2.70 2.13 1.55", "Ru 0.00 -2.13 -3.12", "Ru 0.00 2.13 -3.12"]}}, "run_times": ["PBEsol relaxation of the host alone in the dipole's cell, with a search for lower electronic states, in our DFT code (744 atoms): 293 s on one H200.", "a search of a defect's sites and shapes, with the learned potential PET-MAD, 2 runs (256 to 744 atoms): 152 to 421 s each on 16 vCPUs (AMD EPYC).", "PBEsol relaxation of the defect in the dipole's cell, with a search for lower electronic states, in our DFT code, 6 runs (744 atoms): 205 to 232 s each on one H100.", "PBEsol single point of the host alone in the dipole's cell, on a finer mesh, in our DFT code, 2 runs (744 atoms): 91 to 172 s each on one H200.", "PBEsol single point of the defect in the dipole's cell, on a finer mesh, in our DFT code, which lacked memory, which ended unfinished: 562 s on 32 vCPUs (AMD EPYC).", "PBEsol single point of the defect in the dipole's cell, on a finer mesh, in our DFT code (744 atoms): 122 s on one H100.", "r²SCAN single point of the defect in the dipole's cell, with a search for lower electronic states, in our DFT code (744 atoms): 361 s on one H100.", "r²SCAN single point of the host alone in the dipole's cell, with a search for lower electronic states, in our DFT code (744 atoms): 313 s on one H200.", "RPBE single point of the defect in the dipole's cell, with a search for lower electronic states, in our DFT code (744 atoms): 211 s on one H100.", "RPBE single point of the host alone in the dipole's cell, with a search for lower electronic states, in our DFT code (744 atoms): 185 s on one H200.", "PBEsol relaxation of the host alone in the perfect supercell, with a search for lower electronic states, in our DFT code (256 atoms): 671 s on 16 vCPUs (AMD EPYC).", "PBEsol relaxation of the defect in the perfect supercell, with a search for lower electronic states, in our DFT code (256 atoms): 31 s on one H100.", "PBEsol single point of the host alone in the perfect supercell, on a finer mesh, in our DFT code (256 atoms): 28 s on one H200.", "PBEsol single point of the defect in the perfect supercell, on a finer mesh, in our DFT code (256 atoms): 36 s on one H100.", "r²SCAN single point of the defect in the perfect supercell, with a search for lower electronic states, in our DFT code (256 atoms): 38 s on one H100.", "r²SCAN single point of the host alone in the perfect supercell, with a search for lower electronic states, in our DFT code (256 atoms): 1,040 s on 16 vCPUs (AMD EPYC).", "RPBE single point of the defect in the perfect supercell, with a search for lower electronic states, in our DFT code (256 atoms): 28 s on one H100.", "RPBE single point of the host alone in the perfect supercell, with a search for lower electronic states, in our DFT code (256 atoms): 582 s on 16 vCPUs (AMD EPYC)."]}